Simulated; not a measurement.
{"formula": "Ca2Ir2Sn2B", "space_group": "C2/m", "property": "Bader charges", "method": {"name": "r²SCAN, with Bader's analysis of the density", "program": "our DFT code", "known_error": "In our tests on over 100 crystals, our DFT code's and VASP's mean charges of an element differed by 0.01 e in the median, and by about 0.3 e at most, in perchlorates, where our DFT code's match a calculation with all the electrons."}, "notes": ["A Bader charge is not an oxidation state: in a salt it's usually smaller, and in an alloy it also counts how the atoms share the space.", "Our own script averages the atoms' charges, and gives any maximum of the density on a bond between two like atoms of a non-metal or metalloid to those atoms.", "Electrons between the atoms, as in an electride, count as an atom's unless the density has a maximum there.", "The values leave out spin–orbit coupling."], "structure": {"cell": {"a": 11.658, "b": 4.448, "c": 7.443, "beta": 129.03}, "sites": [["Ca", "4i", 0.4472, 0, 0.7208], ["Ir", "4i", 0.1938, 0, 0.0884], ["Sn", "4i", 0.1621, 0, 0.7048], ["B", "2a", 0, 0, 0]], "relaxed_in": "r²SCAN", "starting_structure": "a guess, made by putting other elements into a known structure and scaling its cell"}, "values": {"mean_charges_e": {"Ca": 1.44, "Ir": -1.5, "Sn": -0.08, "B": 0.28}, "mean_basin_volumes_Å3": {"Ca": 14.4, "Ir": 28.0, "Sn": 27.1, "B": 10.9}}, "ground_state": {"method": "r²SCAN", "program": "our DFT code", "energy_above_hull_meV_per_atom": 38, "magnetic_order": "none"}, "run_times": {"this_property": ["Our DFT code, r²SCAN single point with Bader charges (7 atoms, 576 k-points): 29 s on 4 vCPUs (AMD EPYC)."]}}